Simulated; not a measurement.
{"material": "Fm-3m CrN(100) on Fm-3m CaTe(100)", "family": "junctions of semiconductors and insulators", "design": {"substrate": "CaTe", "film": "CrN", "fit": 1}, "method": "One abrupt interface between two stoichiometric slabs in vacuum, at 0 K, with the film strained to the substrate. Indices are on the axes of each space group's standard setting. Each crystal was relaxed beforehand in r²SCAN+rVV10 in VASP. The learned potential PET-MAD ranked its faces and endings, and with D3 chose the arrangement, and but for magnetic metals and some other magnets set the film's thinning and inner displacements and each slab's far face, which DFT holds as they are. r²SCAN+rVV10 in our DFT code (PAW, 480 eV, dipole correction) relaxed up to 6 Å on each side of the interface, and the same atoms of each slab alone, for up to three pairs of endings. The values are those of the pair with the highest work of separation less the cost of its two cuts, which is the potential's less what the bare slabs gain in DFT. Band edges are those of the unstrained bulk crystals in HSE06, plus any spin–orbit shift from r²SCAN in VASP, lined up by the atoms' potentials in each slab's middle, and followed to the interface along any field there.", "check_against_measurements": {"summary": "The valence offsets were compared with published measurements on 103 pairs, whatever face was measured, and the conduction offsets on 40, many of them derived from measured gaps. They were 0.91 and 0.93 eV off (root mean square). Half of the valence offsets were within 0.38 eV, but 19 missed by over 1 eV, and the worst by 3.9 eV. Sorted afterwards, those with a face that is said to be made neutral by a partly filled plane, or with a warning of a field, did no better than predicting no change, and those with a gap of over 6 eV were about 1.2 eV off. The work and the dipole are unchecked. About a fifth of the library was added after this comparison: most of its magnets, ordered alloys and semimetals, every crystal of over 24 atoms, and those with Pr, Nd or a noble gas.", "properties": {"valence offset": {"bar": "missed, with a mean error in a change of 0.92 eV, against a bar of 0.35 and 1.76 for predicting no change", "least_change_taken_as_resolved": "0.95 eV"}, "conduction offset": {"bar": "missed, with a mean error in a change of 0.70 eV, against a bar of 0.35 and 1.42 for predicting no change", "least_change_taken_as_resolved": "0.95 eV"}}}, "known_limit": "Our DFT code often warns that a k-mesh, which is shifted off Γ, lacks the crystal's symmetry. For 107 bulk crystals with that warning, the HSE06 gaps were within 0.1 eV of VASP's. Its effect on the slabs is untested.", "warnings": ["Real CrN has another antiferromagnetic order than this one.", "HSE06 can miss a magnet's gap by over 1 eV. It makes those of iron(III)'s and chromium(III)'s oxides too wide, and those of manganese(II)'s compounds too narrow.", "Nothing tests how far the two crystals would react in time, or whether this interface could be grown. Other faces, endings or oxygen contents can give very different values."], "caution": "Some of these results are doubtful; see the notes after them.", "substrate": {"formula": "CaTe", "space_group": "Fm-3m", "lattice_lengths_A": [6.36, 6.36, 6.36], "face": "(100)", "cells_in_the_ending": 1, "outer_planes_before_relaxing": "CaTe, CaTe at 3.2 Å", "on_the_relaxed_bare_face": "each element's outermost atom lies at a depth of 0.0 Å for Te and 0.2 Å for Ca", "hse06_gap_eV": 2.02, "r2scan_rvv10_gap_without_spin_orbit_coupling_eV": 1.9, "spin_orbit_coupling_included": true, "bare_ionisation_energy_eV": 4.66, "bare_electron_affinity_eV": 2.64}, "film": {"formula": "CrN", "space_group": "Fm-3m", "lattice_lengths_A": [4.15, 4.15, 4.15], "face": "(100)", "cells_in_the_ending": 1, "outer_planes_before_relaxing": "Cr₂N₂, Cr₂N₂ at 2.1 Å", "on_the_relaxed_bare_face": "each element's outermost atom lies at a depth of 0.0 Å for N and 0.1 Å for Cr", "space_group_note": "The group is that without the spins. The cell was relaxed in a magnetic order of lower symmetry.", "note": "The lattice lengths are the unstrained crystal's, and the bare levels the strained film's.", "hse06_gap_eV": 1.62, "r2scan_rvv10_gap_without_spin_orbit_coupling_eV": 0.29, "spin_orbit_coupling_included": false, "bare_ionisation_energy_eV": 4.79, "bare_electron_affinity_eV": 3.17}, "fit": "5 cells of CrN(100) on 4 of CaTe(100), with [01-3] along [001], in 80.9 Å² and 268 atoms; the film is strained by −1.3% and −4.7% in the plane and +3.3% along its normal", "values": {"valence_offset_eV": 0.17, "conduction_offset_eV": -0.24, "work_of_separation_J_per_m2": 0.7, "shortest_distance_across_A": 2.52, "interface_dipole_eV": 0.3, "alignment": "straddling (type I), with the lower conduction edge in CrN and the higher valence edge in CrN"}, "standard_errors": {}, "definitions": {"valence_offset_eV": "The film's valence edge less the substrate's.", "conduction_offset_eV": "The film's conduction edge less the substrate's.", "work_of_separation_J_per_m2": "The energy to part the interface into two relaxed slabs, with the film still strained.", "shortest_distance_across_A": "The shortest distance between an atom of the substrate and one of the film.", "interface_dipole_eV": "How far joining raises the film's levels against the substrate's, from where a common vacuum level puts them."}, "search": ["the learned potential PET-MAD, with D3's dispersion, relaxed 32 placings, and has a work of separation of 0.46 J/m² for this one", "CaTe ends, before relaxing and in one cell of its face, in CaTe, CaTe at 3.2 Å", "CrN ends, before relaxing and in one cell of its face, in Cr₂N₂, Cr₂N₂ at 2.1 Å", "the potential has no spin, and was given Al in place of Cr", "in the search, magnetic CrN kept its bulk's structure throughout"], "other_endings": [], "bonding": "shortest distance across 2.52 Å (N–Ca, the film's atom first); contacts within 1.17 times their covalent radii and 0.7 Å of both atoms' shortest: N–Ca 2.5 per nm² at 2.52 Å, Cr–Te 7.4 per nm² at 2.96–3.16 Å, Cr–Ca 2.5 per nm² at 3.11 Å", "magnetism": ["bulk CrN is antiferromagnetic, with 2.8 µB on Cr, which came lowest from 3 collinear starts in VASP's r²SCAN before it was relaxed, by 23 meV for each magnetic atom; longer and non-collinear orders weren't tried, and the real crystal's may differ", "in our DFT code's spheres, which differ from VASP's, its magnetic atoms nearest the interface have 2.1 to 2.3 µB on Cr, against 2.2 µB on Cr at the bare face; inside the slab they have 2.3 µB on Cr", "CrN's cells are counted as magnetic ones, and its slab's moments needn't cancel", "with spins started as in the bulk, the joined cell has 0.0 µB, and its parts 0.0"], "moments_of_the_structures_atoms_bohr_magnetons": [-0.0, -0.0, -0.0, -0.0, -0.0, -0.0, -0.0, -0.0, -0.0, -0.0, -0.01, -0.03, -0.0, 0.0, 0.0, 0.0, 0.0, 0.0, -0.0, 0.0, 0.0, 0.0, -0.0, 0.01, 0.0, 0.0, 0.0, 0.0, 0.0, 0.0, 0.0, 0.0, 0.0, 0.0, 0.01, 0.03, 0.0, -0.0, -0.0, -0.0, -0.0, -0.0, 0.0, -0.0, -0.0, -0.0, 0.0, -0.01, 2.31, -0.01, -2.31, 0.01, 2.27, 0.04, -2.27, -0.04, 2.28, -0.0, -2.28, 0.0, 2.29, -0.0, -2.29, 0.0, 2.29, 0.0, -2.29, -0.0, 2.29, -0.0, -2.29, -0.0, 2.29, 0.0, -2.29, -0.0, 2.28, 0.01, -2.27, -0.01, 2.27, 0.0, -2.24, -0.0, 2.22, -0.04, -2.22, 0.02, 2.13, 0.01, -2.28, 0.0, 2.31, -0.01, -2.31, 0.01, 2.27, 0.04, -2.27, -0.04, 2.28, -0.0, -2.28, 0.0, 2.29, -0.0, -2.29, 0.0, 2.29, 0.0, -2.29, -0.0, 2.29, 0.0, -2.29, 0.0, 2.29, -0.0, -2.29, -0.0, 2.28, 0.01, -2.28, -0.0, 2.27, -0.0, -2.26, 0.01, 2.2, -0.02, -2.25, 0.03, 2.29, 0.01, -2.27, -0.01, 2.31, -0.01, -2.31, 0.01, 2.27, 0.04, -2.27, -0.04, 2.28, -0.0, -2.28, 0.0, 2.29, -0.0, -2.29, 0.0, 2.29, 0.0, -2.29, -0.0, 2.29, 0.0, -2.29, 0.0, 2.29, 0.0, -2.29, -0.0, 2.27, 0.01, -2.28, -0.0, 2.24, 0.0, -2.26, -0.0, 2.2, -0.02, -2.22, 0.04, 2.28, -0.0, -2.24, -0.0, 2.31, -0.01, -2.31, 0.01, 2.27, 0.04, -2.27, -0.04, 2.28, -0.0, -2.28, 0.0, 2.29, -0.0, -2.29, 0.0, 2.29, 0.0, -2.29, -0.0, 2.29, 0.0, -2.29, -0.0, 2.29, 0.0, -2.29, -0.0, 2.28, 0.0, -2.28, -0.01, 2.26, 0.0, -2.27, 0.0, 2.22, -0.02, -2.2, 0.02, 2.27, 0.01, -2.13, -0.01, 2.31, -0.01, -2.31, 0.01, 2.27, 0.04, -2.27, -0.04, 2.28, -0.0, -2.28, 0.0, 2.29, -0.0, -2.29, 0.0, 2.29, 0.0, -2.29, -0.0, 2.29, -0.0, -2.29, -0.0, 2.29, 0.0, -2.29, 0.0, 2.28, 0.0, -2.28, -0.01, 2.26, -0.01, -2.27, -0.0, 2.25, -0.03, -2.2, 0.02, 2.24, 0.0, -2.29, -0.01], "structure": {"cell_A": [[4.497, 4.497, 0.0], [-8.994, 8.994, 0.0], [0.0, 0.0, 53.76]], "symbols": "Ca Te Ca Te Ca Te Ca Te Ca Te Ca Te Ca Te Ca Te Ca Te Ca Te Ca Te Ca Te Ca Te Ca Te Ca Te Ca Te Ca Te Ca Te Ca Te Ca Te Ca Te Ca Te Ca Te Ca Te Cr N Cr N Cr N Cr N Cr N Cr N Cr N Cr N Cr N Cr N Cr N Cr N Cr N Cr N Cr N Cr N Cr N Cr N Cr N Cr N Cr N Cr N Cr N Cr N Cr N Cr N Cr N Cr N Cr N Cr N Cr N Cr N Cr N Cr N Cr N Cr N Cr N Cr N Cr N Cr N Cr N Cr N Cr N Cr N Cr N Cr N Cr N Cr N Cr N Cr N Cr N Cr N Cr N Cr N Cr N Cr N Cr N Cr N Cr N Cr N Cr N Cr N Cr N Cr N Cr N Cr N Cr N Cr N Cr N Cr N Cr N Cr N Cr N Cr N Cr N Cr N Cr N Cr N Cr N Cr N Cr N Cr N Cr N Cr N Cr N Cr N Cr N Cr N Cr N Cr N Cr N Cr N Cr N Cr N Cr N Cr N Cr N Cr N Cr N Cr N Cr N Cr N Cr N Cr N Cr N Cr N Cr N Cr N Cr N Cr N", "substrate_atoms": 48, "positions_from_the_learned_potential_A": [[-2.24, 6.74, 6.69], [-4.49, 4.5, 6.53], [-4.49, 4.5, 9.73], [-2.25, 6.75, 9.79], [-2.25, 6.75, 12.94], [-4.5, 4.5, 12.94], [-4.5, 4.5, 16.12], [-2.25, 6.75, 16.12], [-2.25, 6.75, 19.29], [0.0, 8.99, 19.27], [-4.45, 4.5, 22.36], [-2.26, 6.77, 22.45], [-6.74, 6.74, 6.69], [-4.49, 8.99, 6.53], [-4.49, 9.0, 9.73], [-6.74, 6.75, 9.79], [-6.75, 6.75, 12.94], [-4.5, 8.99, 12.94], [-4.5, 8.99, 16.12], [-6.75, 6.75, 16.12], [-6.73, 6.74, 19.32], [-4.5, 9.0, 19.29], [-4.54, 8.98, 22.41], [-2.24, 11.22, 22.49], [-6.74, 11.24, 6.69], [-8.99, 8.99, 6.53], [-8.99, 9.0, 9.73], [-6.74, 11.24, 9.79], [2.25, 2.25, 12.94], [0.0, 0.0, 12.94], [0.0, 0.0, 16.12], [2.25, 2.25, 16.12], [2.24, 2.25, 19.29], [-4.49, 13.48, 19.27], [-8.95, 9.0, 22.36], [2.24, 2.27, 22.45], [-2.24, 2.25, 6.69], [0.0, 4.5, 6.53], [0.01, 4.5, 9.73], [-2.25, 2.25, 9.79], [-2.25, 2.25, 12.94], [0.0, 4.5, 12.94], [0.0, 4.5, 16.12], [-2.25, 2.25, 16.12], [-2.24, 2.25, 19.32], [-0.0, 4.5, 19.29], [-0.04, 4.48, 22.41], [2.26, 6.72, 22.5], [-0.15, 2.96, 47.23], [1.65, 2.06, 47.23], [2.55, 3.86, 47.23], [-1.05, 1.16, 47.23], [1.75, 2.1, 45.09], [2.65, 3.9, 45.09], [-0.95, 1.2, 45.09], [-0.05, 3.0, 45.09], [2.74, 3.93, 42.95], [-0.85, 1.23, 42.95], [0.05, 3.03, 42.95], [1.84, 2.13, 42.95], [-0.76, 1.26, 40.81], [0.14, 3.06, 40.81], [1.94, 2.16, 40.81], [2.84, 3.96, 40.81], [0.24, 3.09, 38.67], [2.04, 2.19, 38.67], [2.94, 3.99, 38.67], [-0.66, 1.29, 38.67], [2.14, 2.23, 36.52], [3.04, 4.03, 36.52], [-0.56, 1.33, 36.52], [0.34, 3.13, 36.52], [3.14, 4.06, 34.38], [-0.46, 1.36, 34.38], [0.44, 3.16, 34.38], [2.24, 2.26, 34.38], [-0.36, 1.39, 32.24], [0.53, 3.19, 32.24], [-6.66, 11.29, 32.24], [3.23, 4.09, 32.24], [0.63, 3.22, 30.1], [-6.56, 11.32, 30.1], [3.33, 4.12, 30.1], [-0.27, 1.42, 30.1], [-6.47, 11.35, 27.96], [3.43, 4.16, 27.96], [-0.17, 1.46, 27.96], [0.73, 3.26, 27.96], [3.53, 4.19, 25.82], [-0.07, 1.49, 25.82], [-7.27, 9.58, 25.82], [-6.37, 11.38, 25.82], [-1.05, 5.66, 47.23], [0.75, 4.76, 47.23], [1.65, 6.56, 47.23], [-1.95, 3.86, 47.23], [0.85, 4.79, 45.09], [1.75, 6.59, 45.09], [-1.85, 3.9, 45.09], [-0.95, 5.69, 45.09], [1.84, 6.63, 42.95], [-1.75, 3.93, 42.95], [-0.85, 5.73, 42.95], [0.95, 4.83, 42.95], [-1.66, 3.96, 40.81], [-0.76, 5.76, 40.81], [1.04, 4.86, 40.81], [1.94, 6.66, 40.81], [-0.66, 5.79, 38.67], [1.14, 4.89, 38.67], [2.04, 6.69, 38.67], [-1.56, 3.99, 38.67], [1.24, 4.92, 36.52], [2.14, 6.72, 36.52], [-1.46, 4.03, 36.52], [-0.56, 5.82, 36.52], [2.24, 6.76, 34.38], [-1.36, 4.06, 34.38], [-0.46, 5.86, 34.38], [1.34, 4.96, 34.38], [-1.26, 4.09, 32.24], [-0.36, 5.89, 32.24], [1.43, 4.99, 32.24], [-2.16, 2.29, 32.24], [-0.27, 5.92, 30.1], [1.53, 5.02, 30.1], [-2.07, 2.32, 30.1], [-1.17, 4.12, 30.1], [1.63, 5.06, 27.96], [-1.97, 2.36, 27.96], [-1.07, 4.16, 27.96], [-0.17, 5.95, 27.96], [-1.87, 2.39, 25.82], [-0.97, 4.19, 25.82], [0.83, 3.29, 25.82], [1.73, 5.09, 25.82], [-1.95, 8.36, 47.23], [-0.15, 7.46, 47.23], [-3.75, 4.76, 47.23], [-2.85, 6.56, 47.23], [-0.05, 7.49, 45.09], [-3.65, 4.79, 45.09], [-2.75, 6.59, 45.09], [-1.85, 8.39, 45.09], [-3.55, 4.83, 42.95], [-2.65, 6.63, 42.95], [-1.75, 8.42, 42.95], [0.05, 7.53, 42.95], [-2.55, 6.66, 40.81], [-1.66, 8.46, 40.81], [0.14, 7.56, 40.81], [-3.45, 4.86, 40.81], [-1.56, 8.49, 38.67], [0.24, 7.59, 38.67], [-3.36, 4.89, 38.67], [-2.46, 6.69, 38.67], [0.34, 7.62, 36.52], [-3.26, 4.92, 36.52], [-2.36, 6.72, 36.52], [-1.46, 8.52, 36.52], [-3.16, 4.96, 34.38], [-2.26, 6.76, 34.38], [-1.36, 8.55, 34.38], [0.44, 7.66, 34.38], [-2.16, 6.79, 32.24], [-1.26, 8.59, 32.24], [0.53, 7.69, 32.24], [-3.06, 4.99, 32.24], [-1.17, 8.62, 30.1], [0.63, 7.72, 30.1], [-2.97, 5.02, 30.1], [-2.07, 6.82, 30.1], [0.73, 7.75, 27.96], [-2.87, 5.06, 27.96], [-1.97, 6.85, 27.96], [-1.07, 8.65, 27.96], [-2.77, 5.09, 25.82], [-1.87, 6.89, 25.82], [-0.07, 5.99, 25.82], [0.83, 7.79, 25.82], [-2.85, 11.06, 47.23], [-5.55, 5.66, 47.23], [-4.65, 7.46, 47.23], [-3.75, 9.26, 47.23], [-5.45, 5.69, 45.09], [-4.55, 7.49, 45.09], [-3.65, 9.29, 45.09], [-2.75, 11.09, 45.09], [-4.45, 7.53, 42.95], [-3.55, 9.32, 42.95], [-2.65, 11.12, 42.95], [-5.35, 5.73, 42.95], [-3.45, 9.36, 40.81], [-2.55, 11.16, 40.81], [-5.25, 5.76, 40.81], [-4.35, 7.56, 40.81], [-2.46, 11.19, 38.67], [-5.16, 5.79, 38.67], [-4.26, 7.59, 38.67], [-3.36, 9.39, 38.67], [-5.06, 5.82, 36.52], [-4.16, 7.62, 36.52], [-3.26, 9.42, 36.52], [-2.36, 11.22, 36.52], [-4.06, 7.66, 34.38], [-3.16, 9.45, 34.38], [-2.26, 11.25, 34.38], [-4.96, 5.86, 34.38], [-3.06, 9.49, 32.24], [-6.66, 6.79, 32.24], [-4.86, 5.89, 32.24], [-3.96, 7.69, 32.24], [-6.56, 6.82, 30.1], [-4.76, 5.92, 30.1], [-3.86, 7.72, 30.1], [-2.97, 9.52, 30.1], [-4.67, 5.95, 27.96], [-3.77, 7.75, 27.96], [-2.87, 9.55, 27.96], [-6.47, 6.85, 27.96], [-3.67, 7.79, 25.82], [-2.77, 9.58, 25.82], [-0.97, 8.69, 25.82], [-4.57, 5.99, 25.82], [-8.24, 9.26, 47.23], [-6.45, 8.36, 47.23], [-5.55, 10.16, 47.23], [-4.65, 11.96, 47.23], [-6.35, 8.39, 45.09], [-5.45, 10.19, 45.09], [-4.55, 11.99, 45.09], [-8.15, 9.29, 45.09], [-5.35, 10.22, 42.95], [-4.45, 12.02, 42.95], [-8.05, 9.32, 42.95], [-6.25, 8.42, 42.95], [-4.35, 12.05, 40.81], [-7.95, 9.36, 40.81], [-6.15, 8.46, 40.81], [-5.25, 10.26, 40.81], [-7.85, 9.39, 38.67], [-6.05, 8.49, 38.67], [-5.16, 10.29, 38.67], [-4.26, 12.09, 38.67], [-5.96, 8.52, 36.52], [-5.06, 10.32, 36.52], [-4.16, 12.12, 36.52], [-7.76, 9.42, 36.52], [-4.96, 10.35, 34.38], [-4.06, 12.15, 34.38], [-7.66, 9.45, 34.38], [-5.86, 8.55, 34.38], [-3.96, 12.18, 32.24], [-7.56, 9.49, 32.24], [-5.76, 8.59, 32.24], [-4.86, 10.39, 32.24], [-7.46, 9.52, 30.1], [-5.66, 8.62, 30.1], [-4.76, 10.42, 30.1], [-3.86, 12.22, 30.1], [-5.57, 8.65, 27.96], [-4.67, 10.45, 27.96], [-3.77, 12.25, 27.96], [-7.36, 9.55, 27.96], [-4.57, 10.48, 25.82], [-3.67, 12.28, 25.82], [-6.37, 6.89, 25.82], [-5.47, 8.69, 25.82]], "relaxed_positions_A": [[-2.24, 6.74, 6.69], [-4.49, 4.5, 6.53], [-4.49, 4.5, 9.73], [-2.25, 6.75, 9.79], [-2.25, 6.75, 12.94], [-4.5, 4.5, 12.94], [-4.5, 4.5, 16.12], [-2.25, 6.75, 16.12], [-2.3, 6.72, 19.26], [-0.03, 8.94, 19.25], [-4.47, 4.39, 22.37], [-2.38, 6.73, 22.42], [-6.74, 6.74, 6.69], [-4.49, 8.99, 6.53], [-4.49, 9.0, 9.73], [-6.74, 6.75, 9.79], [-6.75, 6.75, 12.94], [-4.5, 8.99, 12.94], [-4.5, 8.99, 16.12], [-6.75, 6.75, 16.12], [-6.76, 6.71, 19.25], [-4.54, 8.98, 19.3], [-4.69, 8.93, 22.52], [-2.29, 11.11, 22.39], [-6.74, 11.24, 6.69], [-8.99, 8.99, 6.53], [-8.99, 9.0, 9.73], [-6.74, 11.24, 9.79], [2.25, 2.25, 12.94], [0.0, 0.0, 12.94], [0.0, 0.0, 16.12], [2.25, 2.25, 16.12], [2.19, 2.22, 19.26], [-4.53, 13.44, 19.25], [-8.97, 8.89, 22.37], [2.12, 2.23, 22.42], [-2.24, 2.25, 6.69], [0.0, 4.5, 6.53], [0.01, 4.5, 9.73], [-2.25, 2.25, 9.79], [-2.25, 2.25, 12.94], [0.0, 4.5, 12.94], [0.0, 4.5, 16.12], [-2.25, 2.25, 16.12], [-2.26, 2.21, 19.25], [-0.04, 4.49, 19.3], [-0.19, 4.43, 22.52], [2.21, 6.61, 22.39], [0.36, 3.14, 46.5], [2.16, 2.25, 46.5], [3.06, 4.04, 46.5], [-0.54, 1.35, 46.5], [2.26, 2.28, 44.36], [3.16, 4.08, 44.36], [-0.44, 1.38, 44.36], [0.46, 3.18, 44.36], [3.26, 4.11, 42.22], [-0.34, 1.41, 42.22], [0.56, 3.21, 42.22], [2.36, 2.31, 42.22], [-0.24, 1.44, 40.08], [0.66, 3.24, 40.08], [2.45, 2.34, 40.08], [3.35, 4.14, 40.08], [0.75, 3.28, 37.94], [2.55, 2.38, 37.94], [3.45, 4.17, 37.94], [-0.15, 1.48, 37.94], [2.65, 2.41, 35.8], [3.55, 4.21, 35.8], [-0.05, 1.51, 35.8], [0.85, 3.31, 35.8], [3.65, 4.24, 33.66], [0.05, 1.54, 33.66], [0.95, 3.34, 33.66], [2.75, 2.44, 33.66], [0.15, 1.57, 31.51], [1.05, 3.37, 31.51], [-6.15, 11.47, 31.51], [3.74, 4.27, 31.51], [1.15, 3.41, 29.44], [-6.04, 11.5, 29.46], [3.87, 4.31, 29.46], [0.26, 1.62, 29.45], [-5.92, 11.54, 27.37], [3.96, 4.34, 27.38], [0.37, 1.66, 27.33], [1.25, 3.45, 27.3], [4.03, 4.39, 25.44], [0.45, 1.67, 25.3], [-6.73, 9.81, 25.23], [-5.8, 11.58, 25.37], [-0.54, 5.84, 46.5], [1.26, 4.94, 46.5], [2.16, 6.74, 46.5], [-1.44, 4.04, 46.5], [1.36, 4.98, 44.36], [2.26, 6.78, 44.36], [-1.34, 4.08, 44.36], [-0.44, 5.88, 44.36], [2.36, 6.81, 42.22], [-1.24, 4.11, 42.22], [-0.34, 5.91, 42.22], [1.46, 5.01, 42.22], [-1.14, 4.14, 40.08], [-0.24, 5.94, 40.08], [1.56, 5.04, 40.08], [2.45, 6.84, 40.08], [-0.15, 5.97, 37.94], [1.65, 5.07, 37.94], [2.55, 6.87, 37.94], [-1.05, 4.17, 37.94], [1.75, 5.11, 35.8], [2.65, 6.91, 35.8], [-0.95, 4.21, 35.8], [-0.05, 6.01, 35.8], [2.75, 6.94, 33.66], [-0.85, 4.24, 33.66], [0.05, 6.04, 33.66], [1.85, 5.14, 33.66], [-0.75, 4.27, 31.51], [0.15, 6.07, 31.51], [1.95, 5.17, 31.51], [-1.65, 2.47, 31.51], [0.26, 6.11, 29.44], [2.06, 5.21, 29.45], [-1.54, 2.51, 29.42], [-0.64, 4.31, 29.39], [2.19, 5.25, 27.36], [-1.43, 2.55, 27.29], [-0.53, 4.34, 27.29], [0.36, 6.13, 27.31], [-1.38, 2.57, 25.17], [-0.41, 4.39, 25.04], [1.4, 3.44, 25.25], [2.28, 5.26, 25.32], [-1.44, 8.54, 46.5], [0.36, 7.64, 46.5], [-3.23, 4.94, 46.5], [-2.34, 6.74, 46.5], [0.46, 7.67, 44.36], [-3.14, 4.98, 44.36], [-2.24, 6.78, 44.36], [-1.34, 8.57, 44.36], [-3.04, 5.01, 42.22], [-2.14, 6.81, 42.22], [-1.24, 8.61, 42.22], [0.56, 7.71, 42.22], [-2.04, 6.84, 40.08], [-1.14, 8.64, 40.08], [0.66, 7.74, 40.08], [-2.94, 5.04, 40.08], [-1.05, 8.67, 37.94], [0.75, 7.77, 37.94], [-2.84, 5.07, 37.94], [-1.94, 6.87, 37.94], [0.85, 7.8, 35.8], [-2.75, 5.11, 35.8], [-1.85, 6.91, 35.8], [-0.95, 8.7, 35.8], [-2.65, 5.14, 33.66], [-1.75, 6.94, 33.66], [-0.85, 8.74, 33.66], [0.95, 7.84, 33.66], [-1.65, 6.97, 31.51], [-0.75, 8.77, 31.51], [1.05, 7.87, 31.51], [-2.55, 5.17, 31.51], [-0.63, 8.81, 29.46], [1.16, 7.9, 29.44], [-2.45, 5.2, 29.43], [-1.54, 7.01, 29.46], [1.28, 7.95, 27.32], [-2.33, 5.24, 27.3], [-1.42, 7.04, 27.37], [-0.54, 8.84, 27.38], [-2.23, 5.32, 25.23], [-1.3, 7.08, 25.37], [0.51, 6.2, 25.31], [1.34, 8.01, 25.28], [-2.34, 11.24, 46.5], [-5.03, 5.84, 46.5], [-4.13, 7.64, 46.5], [-3.23, 9.44, 46.5], [-4.94, 5.88, 44.36], [-4.04, 7.67, 44.36], [-3.14, 9.47, 44.36], [-2.24, 11.27, 44.36], [-3.94, 7.71, 42.22], [-3.04, 9.51, 42.22], [-2.14, 11.3, 42.22], [-4.84, 5.91, 42.22], [-2.94, 9.54, 40.08], [-2.04, 11.34, 40.08], [-4.74, 5.94, 40.08], [-3.84, 7.74, 40.08], [-1.94, 11.37, 37.94], [-4.64, 5.97, 37.94], [-3.74, 7.77, 37.94], [-2.84, 9.57, 37.94], [-4.54, 6.01, 35.8], [-3.65, 7.8, 35.8], [-2.75, 9.6, 35.8], [-1.85, 11.4, 35.8], [-3.55, 7.84, 33.66], [-2.65, 9.64, 33.66], [-1.75, 11.43, 33.66], [-4.45, 6.04, 33.66], [-2.55, 9.67, 31.51], [-6.15, 6.97, 31.51], [-4.35, 6.07, 31.51], [-3.45, 7.87, 31.51], [-6.04, 7.01, 29.42], [-4.24, 6.11, 29.45], [-3.34, 7.91, 29.44], [-2.44, 9.7, 29.45], [-4.12, 6.16, 27.33], [-3.24, 7.95, 27.3], [-2.31, 9.75, 27.36], [-5.93, 7.05, 27.29], [-3.09, 7.94, 25.25], [-2.22, 9.75, 25.32], [-0.47, 8.89, 25.44], [-4.05, 6.17, 25.3], [-7.73, 9.44, 46.5], [-5.93, 8.54, 46.5], [-5.03, 10.34, 46.5], [-4.13, 12.14, 46.5], [-5.84, 8.57, 44.36], [-4.94, 10.37, 44.36], [-4.04, 12.17, 44.36], [-7.63, 9.47, 44.36], [-4.84, 10.41, 42.22], [-3.94, 12.2, 42.22], [-7.54, 9.51, 42.22], [-5.74, 8.61, 42.22], [-3.84, 12.24, 40.08], [-7.44, 9.54, 40.08], [-5.64, 8.64, 40.08], [-4.74, 10.44, 40.08], [-7.34, 9.57, 37.94], [-5.54, 8.67, 37.94], [-4.64, 10.47, 37.94], [-3.74, 12.27, 37.94], [-5.44, 8.7, 35.8], [-4.54, 10.5, 35.8], [-3.65, 12.3, 35.8], [-7.24, 9.6, 35.8], [-4.45, 10.54, 33.66], [-3.55, 12.33, 33.66], [-7.15, 9.64, 33.66], [-5.35, 8.74, 33.66], [-3.45, 12.37, 31.51], [-7.05, 9.67, 31.51], [-5.25, 8.77, 31.51], [-4.35, 10.57, 31.51], [-6.94, 9.7, 29.42], [-5.14, 8.81, 29.39], [-4.24, 10.61, 29.44], [-3.33, 12.4, 29.44], [-5.03, 8.84, 27.29], [-4.14, 10.63, 27.31], [-3.22, 12.45, 27.32], [-6.83, 9.74, 27.3], [-3.98, 10.7, 25.31], [-3.16, 12.51, 25.28], [-5.87, 7.07, 25.17], [-4.91, 8.89, 25.04]], "largest_force_eV_per_A": 0.043}, "notes_on_the_results": {"warnings": ["Alone, the slab of CrN has states deep in its gap, as a face that isn't fully reconstructed does. Its bare levels, the dipole and the work may therefore be far from a real surface's, and so may the line-up where the crystals hardly bond.", "The joined cell has next to no gap in r²SCAN, so the offsets depend on how the states there are filled."]}, "run_times": ["structure search with the learned potential PET-MAD and D3 (268 atoms): 125 s on 16 vCPUs (AMD EPYC).", "r²SCAN+rVV10 potentials and edges of a bulk crystal in our DFT code, 2 runs (2 to 4 atoms): 4 to 5 s each on 16 vCPUs (AMD EPYC).", "HSE06 band edges of a bulk crystal in our DFT code, 2 runs (2 to 4 atoms): 4 to 26 s each on 16 vCPUs (AMD EPYC, Intel Xeon).", "r²SCAN+rVV10 relaxation of a slab in our DFT code, 4 runs (220 to 268 atoms): 424 to 3,638 s each on 60 vCPUs (AMD EPYC, Intel Xeon).", "r²SCAN+rVV10 single point of a slab in our DFT code, 2 runs (220 to 268 atoms): 176 to 1,009 s each on 60 vCPUs (AMD EPYC, Intel Xeon).", "r²SCAN+rVV10 relaxation of a slab in our DFT code (48 atoms): 51 s on 16 vCPUs (AMD EPYC).", "r²SCAN+rVV10 single point of a slab in our DFT code (48 atoms): 29 s on 16 vCPUs (AMD EPYC)."]}